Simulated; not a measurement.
{"formula": "Ca3Au9Si2", "space_group": "Pnnm", "property": "Bader charges", "method": {"name": "r²SCAN, with Bader's analysis of the density", "program": "our DFT code", "known_error": "In our tests on over 100 crystals, our DFT code's and VASP's mean charges of an element differed by 0.01 e in the median, and by about 0.3 e at most, in perchlorates, where our DFT code's match a calculation with all the electrons."}, "notes": ["Sites are numbered by element in the order of the structure's list, and are given only where an element's atoms differ by 0.05 e or more.", "A Bader charge is not an oxidation state: in a salt it's usually smaller, and in an alloy it also counts how the atoms share the space.", "Our own script averages the atoms' charges, and gives any maximum of the density on a bond between two like atoms of a non-metal or metalloid to those atoms.", "Electrons between the atoms, as in an electride, count as an atom's unless the density has a maximum there.", "The values leave out spin–orbit coupling."], "values": {"mean_charges_e": {"Ca": 1.48, "Au": -0.68, "Si": 0.85}, "charges_of_unlike_sites_e": {"Au1": -0.38, "Au2": -0.48, "Au3": -0.85, "Au4": -0.69, "Au5": -0.85}, "mean_basin_volumes_Å3": {"Ca": 13.2, "Au": 23.7, "Si": 12.9}}, "structure": {"cell": {"a": 9.3, "b": 13.426, "c": 4.461}, "sites": [["Ca", "2a", 0, 0, 0], ["Ca", "4g", 0.0082, 0.3145, 0], ["Au", "2d", 0, 0.5, 0.5], ["Au", "4g", 0.2196, 0.5044, 0], ["Au", "4g", 0.2582, 0.139, 0], ["Au", "4g", 0.2774, 0.8603, 0], ["Au", "4g", 0.4087, 0.3408, 0], ["Si", "4g", 0.3365, 0.6816, 0]], "relaxed_in": "r²SCAN", "starting_structure": "a guess, made by putting other elements into another crystal's structure, and relaxing or resizing it with learned potentials"}, "ground_state": {"method": "r²SCAN", "program": "our DFT code", "energy_above_hull_meV_per_atom": 0, "magnetic_order": "none"}, "run_times": {"this_property": ["Our DFT code, r²SCAN single point with Bader charges (28 atoms, 162 k-points): 65 s on 16 vCPUs (Intel Xeon)."]}}